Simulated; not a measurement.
{"formula": "RaPb(BO3)2", "space_group": "R-3", "property": "effective masses", "method": {"name": "r²SCAN without spin–orbit coupling or phonons, as the bare bands' conductivity masses, averaged over each edge's carriers at 300 K", "program": "The DFT code and BoltzTraP2 26.3.1"}, "notes": ["A carrier's mass is the harmonic mean over directions.", "The distance to the next band is the least at one k-point, among the states within 0.1 eV of the edge.", "Coordinates of k are in the reciprocal axes of the conventional cell.", "The remaining notes are on the crystal's structure and ground state.", "Nearly all the compounds of Ra from which the hull is built are copies of like elements' compounds, so a missing competing phase is likelier than usual.", "The gap in r²SCAN is typically 20 to 30% too narrow, by our tests."], "caution": "Some of these results are doubtful; see the notes after them.", "structure": {"cell": {"a": 5.152, "c": 18.582}, "sites": [["Ra", "3a", 0, 0, 0], ["Pb", "3b", 0, 0, 0.5], ["B", "6c", 0, 0, 0.2312], ["O", "18f", 0.044, 0.4297, 0.9022]], "relaxed_in": "r²SCAN", "starting_structure": "a guess, made by putting other elements into another crystal's structure, with its cell estimated from like compounds, by learned potentials and a fit to DFT's volumes"}, "values": {"electron_mass_mₑ": 0.83, "electron_masses_by_direction_mₑ": {"in the ab plane": 0.63, "along c": 2.2}, "electron_density_of_states_mass_mₑ": 0.88, "effective_density_of_conduction_states_at_300_K_per_cm3": 2.1e+19, "conduction_bottom_at": "Γ", "distance_to_the_next_conduction_band_eV": 3.53, "hole_mass_mₑ": 5.7, "hole_masses_by_direction_mₑ": {"in the ab plane": 5.0, "along c": 7.9}, "hole_density_of_states_mass_mₑ": 11, "effective_density_of_valence_states_at_300_K_per_cm3": 9.2e+20, "valence_top_at": "zone-boundary point k = (0.5, 0, 0.5)", "distance_to_the_next_valence_band_eV": 0.08}, "ground_state": {"method": "r²SCAN", "program": "dft", "energy_above_hull_meV_per_atom": 0, "magnetic_order": "none"}, "notes_on_the_results": {"on_the_method": {"known_error": "We have no test on bands as narrow as its holes', whose masses depend strongly on the functional, and whose real carriers often hop as small polarons, while in our tests the electrons' masses of 12 semiconductors were 8% off HSE06's."}}, "run_times": {"this_property": ["r²SCAN single point with band energies, 2 runs (10 atoms, 81 k-points): 14 s (bands at 144 k-points) and 18 s (bands at 74 k-points) on 4 vCPUs (Intel Xeon).", "r²SCAN single point with band energies, 3 runs (10 atoms, 81 k-points): from 6 s (bands at 292 k-points) to 10 s (bands at 320 k-points) on 16 vCPUs (AMD EPYC), summing to 22 s.", "BoltzTraP2, band interpolation and Boltzmann transport (10 atoms, 3 bands, 470 irreducible k-points): 6 s on 4 vCPUs (Intel Xeon).", "Together these used 8.4 vCPU-minutes."]}}